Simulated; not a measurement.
{"property": "how strain changes a point defect's energies", "host": "monoclinic HfO2", "formula": "HfO2", "defect": "Nb on a site of Hf paired with Sc on a site of Hf", "symbol": "Nb_Hf–Sc_Hf", "method": "Plane-wave PAW DFT, in a supercell of 144 sites with one k-point away from Γ, Gaussian smearing of 0.01 eV and no symmetry, at 0 K and without vibrations, dispersion or spin–orbit coupling. Each charge starts from its own lowest site, structure and spin, which a search of many sites, rebonded shapes and random moves had found in r²SCAN and HSE06, without strain and with an older build. HSE06 relaxed the atoms to 0.005 eV/Å without strain, and to 0.01 at each strain of the series. DD-r²SCAN, r²SCAN and HSEsol each moved the atoms again, without strain. Each method has its own lattice and elastic constants, and its cutoff's middle is 510 eV in HSE06, 570 eV in DD-r²SCAN, 570 eV in r²SCAN and 570 eV in HSEsol. DD-r²SCAN is a dielectric-dependent global hybrid on r²SCAN, whose 22.0% of exact exchange is the inverse of r²SCAN's optical permittivity. Each relaxed cell was searched for lower electronic states, with an open shell's net spin held. A strained one starts from the unstrained structure and magnetic order, so another form may come lower under strain. Dipoles come from the stress less the perfect supercell's, averaged over the defect's own symmetry. Charged formation energies have Kumagai and Oba's correction, with r²SCAN's static permittivity and its slope in the strain. Their dipoles take the band edge's own slope, in place of the program's estimated offset.", "known_error": "Against measurements, and as a share of their mean size, HSE06 missed the volumes of 12 dopants in Si, Ge, GaAs and diamond by 20% on average, the pressure shifts of 16 levels in Si, Ge, GaAs and InP by 19%, and the traceless dipoles of 6 defects in Si and diamond by 26%, with every clear sign right. Most of those levels' shifts are largely the band's own. No other host was checked, and so no oxide or nitride.", "definitions": "Strain and stress are positive in tension. The conventional cell's a lies along x and its b in the plane of x and y, and tensors are listed as xx, yy, zz, yz, xz and xy. The elastic dipole is minus the formation energy's slope in the strain, with the atoms' chemical potentials fixed. The relaxation volume is that energy's slope in the pressure, where 1 Å³ is 6.24 meV/GPa. It's the crystal's change of volume at a fixed number of sites. An atom's listed neighbours are only its nearest, and may leave out bonds that are over about a tenth longer. A charged defect's values depend on where its electrons go, and have the Fermi level tied to the valence band's top unless they name the conduction band. Where a strain splits either edge, dipoles and slopes take its mean, while the series takes the highest valence state and the lowest conduction one. Under biaxial strain the crystal is a film on the named plane with a free face, and under uniaxial stress a bar along the named direction with free sides, both by linear elasticity. The values hold only for the printed form and its copies under the host's symmetry. Any form on an unlike site or along an unlike bond wasn't strained, though it can lie close in energy and have slopes of the other sign.", "notes": ["By the search it can also take the charge -2, at which it wasn't strained.", "All the methods share a supercell and k-point that needn't have the host's symmetry. Where an unpaired electron has nearly equal orbitals to choose from, that can pick one or turn the dipole.", "r²SCAN has no value for the charge +1, since a carrier spread over the supercell."], "host_crystal": {"space_group": "P2_1/c", "a_b_c_Å": {"HSE06": [5.127, 5.174, 5.302], "DD-r²SCAN": [5.102, 5.164, 5.274], "r²SCAN": [5.113, 5.182, 5.295], "HSEsol": [5.083, 5.153, 5.247]}, "β_in_HSE06_degrees": 99.6, "volume_per_atom_Å3": {"HSE06": 11.56, "DD-r²SCAN": 11.42, "r²SCAN": 11.53, "HSEsol": 11.3}, "bulk_modulus_GPa": {"HSE06": 209, "DD-r²SCAN": 202, "r²SCAN": 195, "HSEsol": 197}, "elastic_constants_in_HSE06_GPa": {"C11": 358, "C12": 180, "C13": 107, "C15": 45, "C22": 421, "C23": 174, "C25": -9, "C33": 305, "C35": 2, "C44": 97, "C46": -11, "C55": 101, "C66": 141}, "band_gap_eV": {"HSE06": 5.72, "DD-r²SCAN": 6.59, "r²SCAN": 4.59, "HSEsol": 5.64}, "gap_under_pressure_meV_per_GPa": {"HSE06": 0.4, "DD-r²SCAN": 7.8, "r²SCAN": 5.4, "HSEsol": 11.3}, "dipole_to_add_per_unit_charge_for_the_conduction_band_in_HSE06_eV": [0.9, 1.7, -2.1, 0.0, -2.7, 0.0]}, "states": [{"charge": 1, "net_spin_μB": 1, "structure_in_HSE06": {"point_group_within_0.04_Å": "1", "in_words": "One Nb has 7 O at 1.88 to 2.28 Å, and lies on a site of Hf, which in the perfect crystal has 7 neighbours at a mean 2.15 Å. One Sc has 7 O at 2.11 to 2.28 Å, and lies on a site of Hf, which in the perfect crystal has 7 neighbours at a mean 2.15 Å. The largest moments, in μB, are 0.76 on O.", "nearest_atoms_Å": ["Nb -1.48 -1.23 0.23", "Sc 1.48 1.23 -0.23", "O -0.37 0.13 -0.45", "O 0.10 -2.34 0.51", "O -2.13 -2.66 -1.09", "O -0.81 -0.63 2.07", "O -3.02 -0.18 1.16", "O 2.05 -0.19 1.23", "O 0.58 2.03 -1.97", "O 2.50 -0.24 -1.40", "O 2.98 2.43 -1.19", "O 0.09 2.71 0.58", "O -2.63 -0.22 -1.38", "O -2.60 -2.79 1.45", "O 2.49 2.39 1.45"]}, "Bader_charges_and_volumes_in_HSE06": "Nb +2.94 e and 8.9 Å³; Sc +2.19 e and 8.2 Å³; the perfect host's Hf +2.77 e and 9.8 Å³; the perfect host's O -1.39 e and 12.5 Å³", "elastic_dipole_eV": {"HSE06": [-4.5, -5.1, -2.3, 0.7, 0.4, -2.7], "DD-r²SCAN": [-4.8, -4.8, -2.3, 0.8, 0.3, -3.1], "HSEsol": [-4.9, -5.3, -3.5, 0.8, 0.3, -2.6]}, "relaxation_volume_Å3": {"HSE06": -2.8, "DD-r²SCAN": -2.8, "HSEsol": -3.5}, "relaxation_volume_with_the_Fermi_level_at_the_conduction_band_Å3": {"HSE06": -2.7, "DD-r²SCAN": -1.6, "HSEsol": -1.7}, "slopes_of_the_formation_energy": {"meV_per_%_of_biaxial_strain": {"(0 0 1)": {"HSE06": 77, "DD-r²SCAN": 74, "HSEsol": 70}}, "meV_per_%_of_strain_under_uniaxial_stress": {"[1 0 0]": {"HSE06": 24, "DD-r²SCAN": 29, "HSEsol": 28}}}}, {"charge": 0, "net_spin_μB": 0, "structure_in_HSE06": {"point_group_within_0.1_Å": "1", "in_words": "One Nb has 7 O at 1.87 to 2.29 Å, and lies on a site of Hf, which in the perfect crystal has 7 neighbours at a mean 2.15 Å. One Sc has 7 O at 2.05 to 2.27 Å, and lies on a site of Hf, which in the perfect crystal has 7 neighbours at a mean 2.15 Å.", "nearest_atoms_Å": ["Nb -1.45 -1.28 0.20", "Sc 1.44 1.28 -0.21", "O -0.35 0.08 -0.47", "O 0.14 -2.39 0.49", "O -2.09 -2.71 -1.11", "O 0.23 2.75 0.54", "O -0.77 -0.68 2.06", "O -2.98 -0.25 1.14", "O 0.65 1.92 -2.08", "O 2.08 -0.22 1.22", "O 3.01 2.39 -1.20", "O -2.60 -0.29 -1.40", "O 2.54 -0.30 -1.42", "O 2.58 2.33 1.45", "O -2.56 -2.85 1.43"]}, "Bader_charges_and_volumes_in_HSE06": "Nb +2.94 e and 8.9 Å³; Sc +2.18 e and 8.3 Å³", "elastic_dipole_eV": {"HSE06": [-5.2, -6.1, -4.0, -0.8, -0.5, -1.0], "DD-r²SCAN": [-5.0, -6.2, -3.7, -0.7, -0.5, -1.0], "r²SCAN": [-4.4, -5.3, -3.2, -0.7, -0.5, -0.9], "HSEsol": [-5.2, -6.5, -4.0, -0.6, -0.6, -1.0]}, "relaxation_volume_Å3": {"HSE06": -3.6, "DD-r²SCAN": -3.4, "r²SCAN": -3.1, "HSEsol": -3.6}, "slopes_of_the_formation_energy": {"meV_per_%_of_biaxial_strain": {"(0 0 1)": {"HSE06": 75, "DD-r²SCAN": 76, "r²SCAN": 64, "HSEsol": 78}}, "meV_per_%_of_strain_under_uniaxial_stress": {"[1 0 0]": {"HSE06": 22, "DD-r²SCAN": 20, "r²SCAN": 18, "HSEsol": 20}}}}, {"charge": -1, "net_spin_μB": 1, "structure_in_HSE06": {"point_group_within_0.04_Å": "1", "in_words": "One Nb has 7 O at 1.96 to 2.28 Å, and lies on a site of Hf, which in the perfect crystal has 7 neighbours at a mean 2.15 Å. One Sc has 7 O at 2.05 to 2.31 Å, and lies on a site of Hf, which in the perfect crystal has 7 neighbours at a mean 2.15 Å. The largest moments, in μB, are 0.77 on Nb.", "nearest_atoms_Å": ["Nb -1.43 -1.27 0.23", "Sc 1.43 1.27 -0.23", "O -0.33 0.16 -0.51", "O 0.21 -2.44 0.52", "O 0.26 2.78 0.52", "O -0.73 -0.66 2.08", "O 0.69 1.94 -2.12", "O -3.02 -0.20 1.20", "O -2.06 -2.78 -1.19", "O 2.11 -0.21 1.21", "O 3.04 2.40 -1.22", "O -2.60 -0.26 -1.41", "O 2.57 -0.29 -1.43", "O -2.55 -2.86 1.43", "O 2.61 2.34 1.45"]}, "Bader_charges_and_volumes_in_HSE06": "Nb +2.55 e and 10.3 Å³; Sc +2.18 e and 8.3 Å³", "elastic_dipole_eV": {"HSE06": [0.5, -3.7, -2.6, -0.2, -1.5, -1.3], "DD-r²SCAN": [1.5, -3.4, -0.7, -0.3, -1.7, -1.4], "r²SCAN": [1.5, -3.1, -0.8, -0.3, -1.7, -1.5], "HSEsol": [1.5, -4.2, -0.4, -0.2, -2.0, -1.4]}, "relaxation_volume_Å3": {"HSE06": -0.9, "DD-r²SCAN": 0.4, "r²SCAN": 0.3, "HSEsol": 0.7}, "relaxation_volume_with_the_Fermi_level_at_the_conduction_band_Å3": {"HSE06": -1.0, "DD-r²SCAN": -0.8, "r²SCAN": -0.5, "HSEsol": -1.1}, "slopes_of_the_formation_energy": {"meV_per_%_of_biaxial_strain": {"(0 0 1)": {"HSE06": 2, "DD-r²SCAN": 7, "r²SCAN": 4, "HSEsol": 18}}, "meV_per_%_of_strain_under_uniaxial_stress": {"[1 0 0]": {"HSE06": -30, "DD-r²SCAN": -39, "r²SCAN": -36, "HSEsol": -43}}}}], "levels": [{"transition": "(+1/0)", "above_the_valence_band_eV": {"HSE06": 0.38, "DD-r²SCAN": 0.86, "HSEsol": 0.32}, "growth_of_its_distance_from_the_valence_band_meV_per_GPa": {"HSE06": -5, "DD-r²SCAN": -3, "HSEsol": -1}, "growth_of_its_distance_from_the_conduction_band_meV_per_GPa": {"HSE06": 5, "DD-r²SCAN": 11, "HSEsol": 12}}, {"transition": "(0/-1)", "above_the_valence_band_eV": {"HSE06": 4.0, "DD-r²SCAN": 4.4, "r²SCAN": 3.38, "HSEsol": 4.1}, "growth_of_its_distance_from_the_valence_band_meV_per_GPa": {"HSE06": 16, "DD-r²SCAN": 24, "r²SCAN": 21, "HSEsol": 27}, "growth_of_its_distance_from_the_conduction_band_meV_per_GPa": {"HSE06": -16, "DD-r²SCAN": -16, "r²SCAN": -16, "HSEsol": -16}}], "agreement_of_the_methods": "Each of the defect's volumes and slopes has 3 to 4 methods. Of the 15 that aren't close to zero, they differ on the sign of 1 (the volume of the charge -1), and their range is a median 30% of the largest size. They agree on the order of the charges' volumes.", "series_in_HSE06": {"hydrostatic_pressure": {"volume_change_%": [-1.5, 0.0, 1.5], "pressure_GPa": [3.05, 0.0, -3.16], "band_gap_eV": [5.732, 5.718, 5.723], "charge_+1": {"change_in_formation_energy_meV": [-59, 0, 48], "the_same_at_the_conduction_band_meV": [-46, 0, 53], "mean_distance_from_Nb_to_its_5_nearest_O_Å": [2.003, 2.004, 2.006], "mean_distance_from_Sc_to_its_7_nearest_O_Å": [2.153, 2.164, 2.177]}, "charge_0": {"change_in_formation_energy_meV": [-70, 0, 67], "mean_distance_from_Nb_to_its_5_nearest_O_Å": [2.002, 2.004, 2.005], "mean_distance_from_Sc_to_its_7_nearest_O_Å": [2.163, 2.175, 2.188]}, "charge_-1": {"change_in_formation_energy_meV": [-7, 0, 26], "mean_distance_from_Nb_to_its_5_nearest_O_Å": [2.071, 2.076, 2.082], "mean_distance_from_Sc_to_its_6_nearest_O_Å": [2.146, 2.157, 2.169]}, "(+1/0)_above_the_valence_band_eV": [0.371, 0.382, 0.401], "(0/-1)_above_the_valence_band_eV": [4.061, 3.998, 3.957]}, "biaxial_strain_on_(0 0 1)": {"strain_%": [-2.0, -1.0, 0.0, 1.0, 2.0], "stress_GPa": [-8.91, -4.41, 0.0, 4.24, 8.28], "volume_change_per_unit_strain": 1.08, "band_gap_eV": [5.882, 5.782, 5.718, 5.67, 5.63], "rise_of_the_valence_top_beyond_its_mean_slope_meV": [-37, -8, 0, -7, -28], "charge_+1": {"change_in_formation_energy_meV": [-213, -91, 0, 63, 100], "the_same_at_the_conduction_band_meV": [-49, -27, 0, 15, 12], "mean_distance_from_Nb_to_its_5_nearest_O_Å": [1.989, 1.997, 2.004, 2.01, 2.015], "mean_distance_from_Sc_to_its_7_nearest_O_Å": [2.147, 2.155, 2.164, 2.174, 2.183]}, "charge_0": {"change_in_formation_energy_meV": [-174, -81, 0, 68, 121], "mean_distance_from_Nb_to_its_5_nearest_O_Å": [1.989, 1.997, 2.004, 2.01, 2.015], "mean_distance_from_Sc_to_its_7_nearest_O_Å": [2.157, 2.166, 2.175, 2.185, 2.195]}, "charge_-1": {"change_in_formation_energy_meV": [6, -1, 0, 4, 7], "mean_distance_from_Nb_to_its_5_nearest_O_Å": [2.057, 2.067, 2.076, 2.085, 2.092], "mean_distance_from_Sc_to_its_6_nearest_O_Å": [2.13, 2.143, 2.157, 2.171, 2.185]}, "(+1/0)_above_the_valence_band_eV": [0.42, 0.391, 0.382, 0.386, 0.403], "(0/-1)_above_the_valence_band_eV": [4.178, 4.078, 3.998, 3.934, 3.884]}, "uniaxial_stress_along_[1 0 0]": {"strain_%": [-1.0, 0.0, 1.0], "stress_GPa": [-2.48, 0.0, 2.59], "volume_change_per_unit_strain": 0.49, "band_gap_eV": [5.737, 5.718, 5.7], "charge_+1": {"change_in_formation_energy_meV": [-26, 0, 22], "the_same_at_the_conduction_band_meV": [-7, 0, 4], "mean_distance_from_Nb_to_its_5_nearest_O_Å": [2.004, 2.004, 2.005], "mean_distance_from_Sc_to_its_7_nearest_O_Å": [2.161, 2.164, 2.167]}, "charge_0": {"change_in_formation_energy_meV": [-21, 0, 21], "mean_distance_from_Nb_to_its_5_nearest_O_Å": [2.003, 2.004, 2.005], "mean_distance_from_Sc_to_its_7_nearest_O_Å": [2.172, 2.175, 2.179]}, "charge_-1": {"change_in_formation_energy_meV": [31, 0, -29], "mean_distance_from_Nb_to_its_5_nearest_O_Å": [2.074, 2.076, 2.079], "mean_distance_from_Sc_to_its_6_nearest_O_Å": [2.154, 2.157, 2.16]}, "(+1/0)_above_the_valence_band_eV": [0.386, 0.382, 0.381], "(0/-1)_above_the_valence_band_eV": [4.05, 3.998, 3.947]}}, "run_times": ["HSE06 relaxation and search for lower states of the perfect supercell, in the DFT code (144 atoms): 42 s on one H200.", "HSE06 relaxation and search for lower states, in the DFT code, 3 runs (144 atoms): 43 to 60 s each on one H100.", "HSE06 relaxations and searches for lower states under strain of the perfect supercell, in the DFT code, 2 runs (144 atoms): 76 to 92 s each on one H200.", "HSE06 relaxations and searches for lower states under strain of the perfect supercell, in the DFT code (144 atoms): 138 s on one H100.", "HSE06 relaxations and searches for lower states under strain, in the DFT code, 3 runs (144 atoms): 289 to 434 s each on one H100.", "DD-r²SCAN relaxation and search for lower states of the perfect supercell, in the DFT code (144 atoms): 56 s on one H200.", "DD-r²SCAN relaxation and search for lower states, in the DFT code, 3 runs (144 atoms): 58 to 87 s each on one H100.", "r²SCAN relaxation and search for lower states of the perfect supercell, in the DFT code (144 atoms): 178 s on 16 vCPUs (AMD EPYC).", "r²SCAN relaxation and search for lower states, in the DFT code, 3 runs (144 atoms): 323 to 460 s each on 16 vCPUs (AMD EPYC 9755, Intel Xeon 6975P-C).", "HSEsol relaxation and search for lower states of the perfect supercell, in the DFT code (144 atoms): 58 s on one H100.", "HSEsol relaxation and search for lower states, in the DFT code, 3 runs (144 atoms): 62 to 75 s each on one H100."]}